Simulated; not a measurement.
{"reaction": "Ir(acac)(cod) + OH → Ir(cyclo[CH2CH2CHCHCH2CHCHCH])(acac) + H2O", "what": "Abstraction in the gas: OH takes H from C.", "abbreviations": {"acac": "acetylacetonate, C5H7O2", "cod": "1,5-cyclooctadiene, C8H12"}, "about": "One reaction of two uncharged molecules in the gas. The first is a precursor for atomic layer or chemical vapour deposition, a fragment of one or the product of its earlier exchanges, and the other a co-reactant, etchant, by-product or radical that it may meet. Such reactions run where doses overlap, and are only analogues of those on a surface. The reaction was listed by rule, so the same pair may react faster in another way, and its molecules may never have been made. Each is taken as a monomer, though some, such as BH3 and many of Al's, dimerise. Formulas show which atoms are joined, and no multiple bonds.", "method": {"program": "PySCF 2.15.1, in Gaussian basis sets with density fitting. Elements beyond Kr have scalar-relativistic core potentials, and lighter ones no relativity.", "search": "The learned potential OrbMol-v2 searched each molecule's shapes, conformers and spins. It sought the path from random guesses with the bonds half made, and by drawing the free molecules together, and followed each saddle down on both sides. Isomers of one complex are taken to interconvert freely.", "structures": "The lowest few forms of each molecule and the lowest path's saddles were relaxed in ωB97X-D3(BJ), in def2-TZVP with def2-SVP on C and H. So were that path's intermediates, and the reactants' complex and the deepest one where the potential binds them by over 34 kJ/mol, in one whole spin. That functional also gave the harmonic vibrations (by finite differences), the dipoles, the Mayer bond orders and the Hirshfeld charges, whose free atoms are spherical, spin-restricted Hartree–Fock ones.", "energies": "Single points on those structures in def2-TZVPD, with no counterpoise correction. ωB97M-V is the main method, and each molecule has the spin that is lowest in it. Open shells are unrestricted, and so is a singlet saddle, pair's complex or molecule with a partly filled d shell, where ωB97X-D3(BJ) finds that lower. Those states were tested for stability only in that functional, from which the others start. The d⁰ molecules of Cr, Ru and Os were tested too, unless a doubt says otherwise, but are taken as open shells only where all four functionals prefer that by 8 kJ/mol or more, since exact exchange favours it. Other singlet molecules are restricted and untested. r²SCAN has no exact exchange, and usually puts barriers too low. Spin–orbit coupling is left out, but for the levels of free O, OH and halogen atoms, which are from separate first-order PBE0 runs in our DFT code.", "thermal_terms": "Ideal gases at 1 bar, of rigid rotors with unscaled harmonic vibrations, each in one conformer. The entropy of modes under about 100 cm⁻¹ is damped by Grimme's formula. All the methods share these terms.", "rates": "Transition-state theory from the free reactants over each saddle, with Eckart's tunnelling. That is in series with their meeting, as hard spheres 5 Å across, and with the products' parting, by detailed balance with such a meeting (or for a single product, with its falling apart at kT/h). They're forward rates, in the limit of high pressure, with any complex in a steady state. An error of 10 kJ/mol changes one eightfold at 300 °C. The shared entropies' error can be tenfold too, and isn't in the spread."}, "known_errors": ["Against measurements on small molecules, ωB97M-V missed three of our five marks. Its reaction enthalpies are off by 7 kJ/mol on average (8%) in 27 cases with no transition metal, which passed, and by 20 (24%) in 14 with one, which missed. Its 16 rates of abstraction are off threefold on average, which passed. Its 12 other rates are off twentyfold, and their changes between like cases by 106%, which missed. The worst are its only two of transition metals: Ti(NMe2)4 with NH3 is ten million times too slow, for no known reason, and Fe(CO)4 with H2, which changes spin, 20,000 times too fast. Its 20 activation energies are off by 7 kJ/mol (42%), which missed. In that order CCSD(T), which lacks that Ti case, is off by 6%, 16%, elevenfold, eightfold and 21%. Four more cases have no calculated rate. Nearly all the rates are of silanes and germanes, and none is of Mo, W, Ru, Rh or Ir, nor of an exchange between centres, a silylation, an addition to an oxo or a transfer of O.", "In 47 random cases with a rate, most of them small, a separate search from other random starts gave one over ten times higher in 1 (2%), by 300,000 times, and over ten times lower in 2.", "DFT refines only the potential's lowest saddle for a stage, unless that fails. "], "molecules": {"Ir(acac)(cod)": {"spin": "singlet", "reacting_bonds": ["C–H 1.10 Å, order 0.94"], "charges_e": ["Ir +0.20", "C -0.07"], "dipole_D": 1.87, "symmetry_number": 2}, "OH": {"spin": "doublet", "dipole_D": 1.75, "symmetry_number": 1}, "Ir(cyclo[CH2CH2CHCHCH2CHCHCH])(acac)": {"spin": "doublet", "charges_e": ["Ir +0.20"], "dipole_D": 1.95, "symmetry_number": 1}, "H2O": {"spin": "singlet", "reacting_bonds": ["O–H 0.96 Å, order 1.00"], "dipole_D": 2.05, "symmetry_number": 2}}, "reaction_enthalpy_at_298_K_kJ_mol": {"ωB97M-V": -107.9, "PW6B95-D3(BJ)": -113.4, "PBE0-D3(BJ)": -111.2, "r²SCAN-D4": -119.0, "range": "11.1 kJ/mol, 10% of their mean size", "signs": "agree"}, "of_which_zero_point_kJ_mol": -3.9, "reaction_entropy_at_298_K_J_mol_K": 21.0, "ωB97M-V_reaction_free_energy_at_1_bar_kJ_mol": {"100 °C": -115.7, "200 °C": -118.0, "300 °C": -120.3, "400 °C": -122.6}, "paths": [{"whole_spin": "doublet", "tries": 224, "path": "The lowest found. A lower one may exist.", "stages": [{"saddle_between": "the reactants' complex and the products' complex, by descents on the potential, whose saddle is like this one", "imaginary_mode_cm-1": "672i", "enthalpy_over_the_free_reactants_at_298_K_kJ_mol": {"ωB97M-V": -16.3, "PW6B95-D3(BJ)": -26.2, "PBE0-D3(BJ)": -30.6, "r²SCAN-D4": -44.9, "range": "28.6 kJ/mol, 97% of their mean size", "signs": "agree"}, "of_which_zero_point_kJ_mol": -2.7, "entropy_at_298_K_J_mol_K": -135.1, "parting": ["C–H 1.18 Å, order 0.74"], "forming": ["O–H 1.42 Å, order 0.29"], "charge_on_the_first_reactants_atoms_e": 0.12, "spin_on_them": 0.32, "structure_Å": "Ir 0.00 0.00 0.00; C -3.99 0.02 -1.68; H -3.88 0.94 -2.28; H -4.58 -0.72 -2.25; H -4.53 0.30 -0.77; C -2.62 -0.49 -1.31; O -1.91 0.35 -0.67; C -2.25 -1.80 -1.68; H -2.99 -2.39 -2.22; C -1.02 -2.41 -1.41; C -0.78 -3.83 -1.87; H -1.64 -4.24 -2.42; H -0.58 -4.46 -0.99; H 0.11 -3.86 -2.51; O -0.03 -1.89 -0.79; C 0.29 2.06 0.08; H -0.48 2.55 -0.54; C -0.13 1.60 1.36; H -1.18 1.76 1.61; C 0.81 1.46 2.55; H 0.28 1.71 3.48; H 1.64 2.18 2.47; C 1.34 0.03 2.64; H 2.20 -0.10 3.31; H 0.48 -0.60 3.16; C 1.51 -0.63 1.29; H 1.52 -1.73 1.33; C 2.09 -0.03 0.15; H 2.49 -0.72 -0.61; C 2.72 1.36 0.15; H 3.59 1.37 -0.54; H 3.13 1.58 1.14; C 1.71 2.44 -0.29; H 1.98 3.42 0.13; H 1.75 2.54 -1.38; O -0.81 -1.17 3.28; H -1.04 -0.99 2.35"}], "lowest_complexes_found": [{"what": "the reactants' complex", "enthalpy_over_the_free_reactants_at_298_K_kJ_mol": {"signs": "agree"}, "entropy_at_298_K_J_mol_K": -141.4, "parting": ["C–H 1.10 Å, order 0.93"], "forming": ["O–H 2.68 Å, order 0.00"], "other_bonds_between_the_two": ["Ir–O 2.08 Å, order 0.84"], "charge_on_the_first_reactants_atoms_e": 0.28, "spin_on_them": 0.79}]}], "rates": {"°C": [100, 200, 300, 400], "log10_rate_constant_cm3_per_molecule_and_s": {"ωB97M-V": [-11.2, -11.6, -11.8, -11.9], "PW6B95-D3(BJ)": [-10.0, -10.5, -10.9, -11.1], "PBE0-D3(BJ)": [-9.5, -10.1, -10.5, -10.8], "r²SCAN-D4": [-9.3, -9.3, -9.5, -9.8], "range": [1.9, 2.3, 2.3, 2.1]}, "ωB97M-V_log10_chance_per_collision": [-2.0, -2.4, -2.6, -2.8], "ωB97M-V_limited_at_300_°C_by": "a saddle", "ωB97M-V_tunnelling_factor_at_the_highest_saddle": [1.0, 1.0, 1.0, 1.0]}, "doubts": ["Some of these results are doubtful; see the notes after them."], "notes_on_the_results": {"doubts": ["Its highest saddle lies below the free reactants in electronic energy, where transition-state theory overstates the rate. No barrier was sought on the way into the complex before it."]}, "run_times": ["search over shapes, conformers and spins, with the learned potential OrbMol-v2, 2 runs (34 to 35 atoms): 185 to 187 s each on 16 vCPUs (AMD EPYC).", "ωB97X-D3(BJ) relaxations and vibrations, and single points in four functionals, in PySCF, 2 runs (34 to 35 atoms): 6,619 to 8,358 s each on 16 vCPUs (AMD EPYC).", "search over shapes, conformers and spins, with the learned potential OrbMol-v2, 2 runs (2 to 3 atoms): 9 to 13 s each on 4 vCPUs (Intel Xeon).", "ωB97X-D3(BJ) relaxations and vibrations, and single points in four functionals, in PySCF, 2 runs (2 to 3 atoms): 7 to 18 s each on 4 vCPUs (AMD EPYC).", "search for a reaction's path, with the learned potential OrbMol-v2, 2 runs (37 atoms): 1,241 to 2,312 s each on 16 vCPUs (AMD EPYC).", "ωB97X-D3(BJ) saddle search and vibrations, and single points in four functionals, in PySCF (37 atoms): 14,475 s on 16 vCPUs (AMD EPYC).", "ωB97X-D3(BJ) relaxation of a complex, its vibrations, and single points in four functionals, in PySCF (37 atoms): 10,829 s on 16 vCPUs (AMD EPYC)."]}